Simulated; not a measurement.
{"film": "amorphous InGaZnO₄", "defect": "one H in an oxygen vacancy", "series": "Single H atoms in oxygen vacancies in amorphous InGaZnO₄, from site to site", "method": "Plane-wave PAW DFT in our DFT code, at the one k-point (¼, ¼, ¼) and at the film's own fixed lattice. r²SCAN found the structures, with the middle of a smooth cutoff at 330 eV in the searches and then at 540 eV. HSE06, DD-PBE0 and HISS are single points at those structures, at 510 eV. DD-PBE0 has 1/ε∞ = 0.276 of exact exchange, by the film's calculated ε∞, and HISS is a double range-separated hybrid. An even number of electrons was relaxed without spin, and then tested for a lower magnetic state in r²SCAN, but in the hybrids only at saddles with a narrow gap. \"HSE06, relaxed\" is no single point, but has each structure converged again in HSE06. At each charge DFT relaxed starting structures about the site, and for a full shell that stayed there a learned potential proposed more. The lowest form at the site was taken, which needn't be the lowest in the cell. Where hops were searched, it then settled, step by step, into any lower minimum that it reaches with its electrons kept, either over less than 0.2 eV or, if that minimum is no hop away, by a way no higher than its lowest hop. Values are for the settled form unless they say otherwise. Only forms with the H on metal were searched, and a hydroxyl beside trapped electrons may lie lower. Further electrons count as the defect's if a metal within 4.2 Å of the H has a good share of them, so their trap may be a new bond beside it. Some starts at −1 moved metals or an O by 1 to 3 Å to make room for one, and how fast such a form arises is unknown. The learned potential followed up only the first round of those starts, and only where that gave a new or lower form. A hop moves an O or H by over 1.5 Å to another site, or changes what an H is bonded to. It keeps any trapped electrons at every minimum and saddle on its way, and in r²SCAN has a barrier back of at least 0.15 eV. Its barrier is r²SCAN's highest saddle over the start, with no zero-point energy or correction for images. Where it has several, those within 0.1 eV of that one were tested too, and some lower ones, as where its prefactor is large. Its rate adds the waiting time over any of them that lengthens the wait by a quarter or more in some method. An untested one may still be the slowest. A rate is along that one way, and counts no time in any minimum but the start. A hop's end may fall further. A single hop may be undone, so these aren't the activation energies of diffusion. Climbing-image nudged elastic bands (NEBs) ran towards the likeliest neighbouring minima. A saddle was sought at each hump, and any that converged was relaxed down both sides, until saddles, or NEBs with no hump, joined the two ends, or a few rounds had run. The lowest hops found are given, with each sort of end in turn. Rates are from harmonic transition-state theory with quantum modes and no thermal expansion, times Skodje and Truhlar's tunnelling factor for a parabolic barrier. A prefactor is one saddle's rate divided by exp(−barrier/kT), so it includes the zero-point energy, which the barrier leaves out. Every method's rate has r²SCAN's prefactor, in which any other mode within 15 cm⁻¹ of zero counts as 15. The modes are the whole cell's, at the lower cutoff. Structures and charges are r²SCAN's. In, Ga and Zn count as bonded to O within 2.65, 2.35 and 2.5 Å, and to H within 2.45, 2.2 and 2.25. A bond to O is broken or made if it passes that by 0.15 Å on both sides. Coordinates are in Å from the O, the vacant site, the H or the middle of two H.", "film's_making": "The film is modelled by 8 cubic, periodic and stoichiometric cells of 168 atoms, with no surface and no hydrogen of their own. A learned potential cooled each from a melt, at 10 K/ps from 1,900 to 700 K, at no pressure. r²SCAN relaxed the cells to zero pressure, though a cube keeps a shear stress of about 1 GPa, and aged them: it put a vacancy (neutral, and +2) or a proton at each O, or a hydride beside each metal atom, relaxed, undid that and relaxed again, and kept any form that was over 0.04 eV lower with no O–O or metal–metal bond. A wider search can still find lower ones. A sputtered or ALD film isn't made so, and its structure may differ.", "known_errors": "At 34 sites r²SCAN's search was repeated with twice the effort and another seed. Of their 50 lowest barriers, 37 stayed within 0.05 eV. The rest moved by a median of 24%, and three several-fold, mostly as the defect began in another form. At the full cutoff and with opposite finite differences, 12 hops' r²SCAN prefactors moved by 0.08 of a decade (root mean square; 20%), but the harmonic approximation itself wasn't tested. Converged again in cells eight times as large, in r²SCAN at the lower cutoff, 61 barriers moved by 0.10 eV (root mean square; 12% of their mean), and most where the defect rearranges the film widely. Nine more had saddles whose filled level lay over r²SCAN's conduction edge or within 0.3 eV of it, and at least four of those ionised. Even with their electrons kept at the defect, the nine fell by 25% on average (17% in HSE06 at those structures), and two by over 75%. At the same structures, 31 r²SCAN barriers differed in VASP by 0.05 eV (root mean square; 6%). Against the RPA at the same structures, 36 barriers of defects with H were on average 12% lower in r²SCAN, and 7 to 8% in HSE06 and DD-PBE0, while HISS's scattered by 12%. For 24 of bare vacancies, the root mean square difference was 5% in HSE06 and DD-PBE0, 10% in r²SCAN and 14% in HISS.", "lab_check": "We found no measured barrier or rate that is known to be this defect's, so these values are unchecked. Models of films' anneals and transistors' drift that were built on like calculations have missed their tests against measurements.", "cell": {"atoms": "In24 Ga24 Zn24 O96", "side_Å": 12.84, "film's_density_g/cm³": 5.84}, "site": "cell 5, site 92 (In3Ga), an O that was chosen at random, apart from its cell's others", "charges": [{"charge": "+1", "start": {"vacant_O_site_in_the_perfect_film": {"its_metals_(and_how_many_O_each_has)": "Ga at 1.83 Å (4 O), In at 2.11 Å (6 O), In at 2.18 Å (6 O), In at 2.27 Å (6 O)", "Bader_charge_e": -1.32, "electron's_potential_energy_over_the_mean_at_O_eV": -0.35}, "hydrogen_is": "H on metal", "hydrogen": [{"nearest_O_Å": 2.639, "its_metals": "In at 1.97 Å (5 O), In at 2.25 Å (5 O)", "Bader_charge_e": -0.52}]}, "search": "36 relaxations at neighbouring places, 30 NEBs and 32 saddles", "hops": [{"hop": "from H on metal to a hydroxyl", "saddles_on_the_way": 2, "H_moves_Å": [4.05], "film's_change": {"furthest_move": "O by 0.98 Å", "move_over_0.5_Å": "2 O, 1 Ga, 1 In and 1 Zn", "bonds_broken": "1 Ga–O and 1 Zn–O", "bonds_made": "1 In–O and 1 Zn–O"}, "saddle": {"its_unstable_mode_moves_most": "H", "hydrogen": [{"nearest_O_Å": 1.447, "next_O_Å": 2.46, "between_those_O_Å": 2.91, "nearest_O's_metals": "Ga at 1.88 Å (4 O), In at 2.23 Å (5 O), Zn at 2.39 Å (5 O)", "its_metals": "Ga at 1.81 Å (3 O), In at 2.32 Å (5 O), In at 2.39 Å (5 O)", "Bader_charge_e": -0.07}], "atoms_within_3.5_Å_of_the_moving_H_xyz": "H 0.00 0.00 0.00; O -0.36 -0.98 1.00; Ga 0.47 0.16 -1.74; In -2.29 -0.29 0.15; In -0.22 2.32 0.52; O 0.58 -1.74 -1.65; O 0.83 1.24 2.13; Ga -0.22 -0.23 2.72; Zn 1.37 -2.40 0.16; O -1.97 1.46 1.35; Zn 2.37 -0.08 2.13; O 2.01 1.03 -2.38; O -0.60 0.85 -3.19; O -2.59 -1.42 -1.68; O 1.68 3.05 -0.29", "imaginary_wavenumber_cm⁻¹": 1238}, "end": {"hydrogen_is": "a hydroxyl", "hydrogen": [{"nearest_O_Å": 0.978, "next_O_Å": 2.15, "between_those_O_Å": 3.01, "nearest_O's_metals": "Ga at 1.89 Å (4 O), In at 2.37 Å (5 O)", "Bader_charge_e": 0.6}], "trapped_electrons": {"of_the_highest_filled_level": "Ga with 3 O has 21% (and gains 0.77 e), In with 5 O has 9% (and gains 0.29 e), In with 5 O has 6% (and gains 0.20 e)", "closest_of_those_metals": "Ga–In at 3.00 Å, against 3.72 in the perfect film"}}, "end_over_the_start_eV": {"r²SCAN": -0.53, "HSE06": -0.64, "DD-PBE0": -0.63, "HISS": -0.59, "HSE06, relaxed": -0.64}, "barrier_eV": {"r²SCAN": 1.03, "HSE06": 1.05, "DD-PBE0": 1.08, "HISS": 1.2, "HSE06, relaxed": 1.05}, "barrier's_range_across_methods": {"eV": 0.17, "percent_of_their_mean": 16}, "zero-point_change_eV": -0.03, "rates": {"100 °C": {"prefactor_THz": 57.0, "log10_of_the_rate_per_second": {"r²SCAN": -0.1, "HSE06": -0.5, "DD-PBE0": -0.8, "HISS": -2.5, "HSE06, relaxed": -0.4}, "range_in_decades": 2.4, "H's_rate_over_D's": 2.8}, "250 °C": {"prefactor_THz": 26.0, "log10_of_the_rate_per_second": {"r²SCAN": 3.5, "HSE06": 3.3, "DD-PBE0": 3.0, "HISS": 1.8, "HSE06, relaxed": 3.3}, "range_in_decades": 1.7, "H's_rate_over_D's": 1.8}, "400 °C": {"prefactor_THz": 20.0, "log10_of_the_rate_per_second": {"r²SCAN": 5.6, "HSE06": 5.4, "DD-PBE0": 5.2, "HISS": 4.3, "HSE06, relaxed": 5.5}, "range_in_decades": 1.3, "H's_rate_over_D's": 1.6}}}, {"hop": "from H on metal to a hydroxyl", "saddles_on_the_way": 1, "H_moves_Å": [2.86], "film's_change": {"furthest_move": "O by 0.50 Å", "bonds_broken": "1 Ga–O and 2 Zn–O", "bonds_made": "1 Ga–O"}, "saddle": {"its_unstable_mode_moves_most": "H", "hydrogen": [{"nearest_O_Å": 1.329, "next_O_Å": 2.59, "between_those_O_Å": 2.97, "nearest_O's_metals": "Ga at 1.94 Å (4 O), Ga at 1.97 Å (4 O), Zn at 2.16 Å (4 O)", "its_metals": "In at 2.05 Å (4 O)", "Bader_charge_e": 0.09}], "atoms_within_3.5_Å_of_the_moving_H_xyz": "H 0.00 0.00 0.00; O 0.88 -0.13 -0.99; In -1.25 0.87 1.37; Ga -0.34 -1.50 -1.62; Ga 1.00 1.83 -1.10; O 0.97 2.28 0.75; O -1.58 -0.44 -2.48; O 2.60 -0.23 1.53; Zn 1.30 -1.18 2.60; O -0.20 -0.18 3.13; O -0.61 -3.05 -0.67; O -0.47 2.62 -1.85; Zn 2.41 -1.28 -1.98; Ga 2.52 1.58 1.59; O -2.74 2.03 0.01; O -1.39 -2.47 2.03", "imaginary_wavenumber_cm⁻¹": 1303}, "end": {"hydrogen_is": "a hydroxyl", "hydrogen": [{"nearest_O_Å": 1.012, "next_O_Å": 1.65, "between_those_O_Å": 2.65, "nearest_O's_metals": "Ga at 2.01 Å (4 O), Ga at 2.04 Å (4 O), Zn at 2.16 Å (4 O)", "Bader_charge_e": 0.63}], "trapped_electrons": {"of_the_highest_filled_level": "In with 5 O has 19% (and gains 0.66 e), In with 5 O has 7% (and gains 0.24 e)", "closest_of_those_metals": "In–In at 3.08 Å, against 3.24 in the perfect film"}}, "end_over_the_start_eV": {"r²SCAN": 0.46, "HSE06": 0.48, "DD-PBE0": 0.55, "HISS": 0.81, "HSE06, relaxed": 0.47}, "barrier_eV": {"r²SCAN": 1.58, "HSE06": 1.64, "DD-PBE0": 1.69, "HISS": 1.91, "HSE06, relaxed": 1.63}, "barrier's_range_across_methods": {"eV": 0.33, "percent_of_their_mean": 20}, "zero-point_change_eV": -0.07, "rates": {"100 °C": {"prefactor_THz": 1000.0, "log10_of_the_rate_per_second": {"r²SCAN": -6.3, "HSE06": -7.1, "DD-PBE0": -7.8, "HISS": -10.8, "HSE06, relaxed": -7.1}, "range_in_decades": 4.5, "H's_rate_over_D's": 3.5}, "250 °C": {"prefactor_THz": 350.0, "log10_of_the_rate_per_second": {"r²SCAN": -0.6, "HSE06": -1.2, "DD-PBE0": -1.7, "HISS": -3.8, "HSE06, relaxed": -1.2}, "range_in_decades": 3.2, "H's_rate_over_D's": 2.0}, "400 °C": {"prefactor_THz": 240.0, "log10_of_the_rate_per_second": {"r²SCAN": 2.6, "HSE06": 2.1, "DD-PBE0": 1.7, "HISS": 0.1, "HSE06, relaxed": 2.1}, "range_in_decades": 2.5, "H's_rate_over_D's": 1.7}}}, {"hop": "H moves among the metals", "saddles_on_the_way": 1, "H_moves_Å": [3.66], "film's_change": {"furthest_move": "Zn by 0.70 Å", "move_over_0.5_Å": "1 Zn", "bonds_broken": "2 Zn–O", "bonds_made": "1 In–O and 1 Zn–O"}, "saddle": {"its_unstable_mode_moves_most": "H", "hydrogen": [{"nearest_O_Å": 2.141, "its_metals": "In at 1.77 Å (4 O), Ga at 1.96 Å (4 O)", "Bader_charge_e": -0.39}], "atoms_within_3.5_Å_of_the_moving_H_xyz": "H 0.00 0.00 0.00; In -0.15 1.76 -0.02; Ga -1.45 -1.05 -0.79; O -0.91 -1.67 0.97; O 1.78 0.98 -0.94; O -1.51 1.17 1.65; O -0.39 -1.36 -2.26; In -0.35 -0.42 2.62; O -2.53 0.46 -0.86; Ga 2.77 -0.28 -0.05; O 2.28 -1.77 0.91; Zn 0.65 -3.01 0.83; O 0.47 3.07 1.54", "imaginary_wavenumber_cm⁻¹": 215}, "end": {"hydrogen_is": "H on metal", "hydrogen": [{"nearest_O_Å": 2.328, "its_metals": "Ga at 1.75 Å (4 O), In at 1.78 Å (4 O)", "Bader_charge_e": -0.42}]}, "end_over_the_start_eV": {"r²SCAN": 1.66, "HSE06": 1.71, "DD-PBE0": 1.73, "HISS": 1.79, "HSE06, relaxed": 1.7}, "barrier_eV": {"r²SCAN": 1.86, "HSE06": 1.85, "DD-PBE0": 1.86, "HISS": 1.9, "HSE06, relaxed": 1.85}, "barrier's_range_across_methods": {"eV": 0.06, "percent_of_their_mean": 3}, "zero-point_change_eV": 0.03, "rates": {"100 °C": {"prefactor_THz": 1.7, "log10_of_the_rate_per_second": {"r²SCAN": -12.9, "HSE06": -12.7, "DD-PBE0": -12.9, "HISS": -13.5, "HSE06, relaxed": -12.7}, "range_in_decades": 0.8, "H's_rate_over_D's": 0.9}, "250 °C": {"prefactor_THz": 2.3, "log10_of_the_rate_per_second": {"r²SCAN": -5.5, "HSE06": -5.4, "DD-PBE0": -5.5, "HISS": -6.0, "HSE06, relaxed": -5.4}, "range_in_decades": 0.6, "H's_rate_over_D's": 1.0}, "400 °C": {"prefactor_THz": 2.7, "log10_of_the_rate_per_second": {"r²SCAN": -1.5, "HSE06": -1.4, "DD-PBE0": -1.5, "HISS": -1.8, "HSE06, relaxed": -1.4}, "range_in_decades": 0.4, "H's_rate_over_D's": 1.0}}}]}], "note_on_the_runs": "A run of rough relaxations has up to four, with the time of all and the steps of the longest.", "run_times": ["rough r²SCAN relaxations of a search, in our DFT code, 9 runs (168 atoms): 238 to 1,020 s each on 8 vCPUs (AMD EPYC, Intel Xeon).", "rough r²SCAN bands, with their saddles and descents, in our DFT code, 30 runs (168 atoms): 109 to 1,523 s each on 8 vCPUs (AMD EPYC, Intel Xeon).", "r²SCAN saddle search and single point, in our DFT code, 3 runs (168 atoms): 239 to 363 s each on 8 vCPUs (AMD EPYC).", "single points in HSE06, DD-PBE0, HISS, with the search for lower states, in our DFT code, 3 runs (168 atoms): 40 to 50 s each on one H100.", "HSE06 saddle search and single point, in our DFT code, 3 runs (168 atoms): 27 to 34 s each on one H200.", "r²SCAN relaxation and single point, in our DFT code, 3 runs (168 atoms): 193 to 254 s each on 8 vCPUs (AMD EPYC).", "single points in HSE06, DD-PBE0, HISS, with the search for lower states, in our DFT code, 3 runs (168 atoms): 40 to 49 s each on one H200.", "HSE06 relaxation and single point, in our DFT code (168 atoms): 28 s on one H100.", "the whole cell's rough r²SCAN force constants, by finite differences, in our DFT code, 4 runs (168 atoms): 167 to 197 s each on one H200.", "HSE06 relaxation and single point, in our DFT code, 2 runs (168 atoms): 20 to 21 s each on one H200."]}